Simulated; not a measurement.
{"formula": "Mn2Pd3Ge", "space_group": "C2/m", "property": "plasma frequency and Fermi velocity", "method": {"name": "r²SCAN", "program": "The DFT code and BoltzTraP2 26.3.1", "known_error": "In our tests on 28 metals, its plasma frequencies missed the measured ones by 13% in the median and were mostly too high, most of all in the magnets Fe and FeSn, at 1.7 and 2.6 times the measured."}, "notes": ["BoltzTraP2 interpolated the bands from 3328 irreducible k-points. The sums over the Fermi surface are at 300 K, without spin–orbit coupling. The plasma frequency is Drude's, unscreened. All electrons are taken to have one mean free path λ, which isn't calculated. Correlations that make electrons heavier are left out.", "These are the figures of the magnetic order that is given, and can change much with that order.", "The remaining notes are on the crystal's structure and ground state.", "r²SCAN can give a metal moments that are too large, or that the real one lacks, and can choose the wrong order.", "r²SCAN's large moments on Mn made several metals' volumes over 5% too large in our tests."], "caution": "The crystal's structure or ground state is in some doubt; see the notes after the results.", "structure": {"cell": {"a": 8.072, "b": 4.109, "c": 10.867, "beta": 99.41}, "sites": [["Mn", "2a", 0, 0, 0], ["Mn", "2c", 0, 0, 0.5], ["Mn", "4i", 0.3388, 0, 0.3385], ["Pd", "4i", 0.0079, 0, 0.2498], ["Pd", "4i", 0.3297, 0, 0.5848], ["Pd", "4i", 0.3329, 0, 0.0871], ["Ge", "4i", 0.3292, 0, 0.8343]], "relaxed_in": "r²SCAN", "starting_structure": "a guess, made by putting other elements into another crystal's structure, and relaxing or resizing it with learned potentials"}, "values": {"plasma_frequency_eV": 2.64, "rms_fermi_velocity_1e5_m_per_s": 2.93, "resistivity_times_mean_free_path_1e-16_ohm_m2": 22.4, "lowest_plasma_frequency_eV": 2.09, "highest_plasma_frequency_eV": 3.0, "resistivity_times_mean_free_path_along_best_axis_1e-16_ohm_m2": 17.5, "resistivity_times_mean_free_path_along_worst_axis_1e-16_ohm_m2": 31.1}, "ground_state": {"method": "r²SCAN", "program": "dft", "energy_above_hull_meV_per_atom": 56, "magnetic_order": "antiferromagnetic"}, "notes_on_the_results": {"notes": ["The plasma frequency is 3.00 eV along b, 2.73 at 22° from [10−1] and 2.09 at 5° from [101], with a root mean square of 2.64. On their own k-mesh, these sums have 0.46 states per eV and atom at the Fermi level.", "The resistivity times λ is 17.5 × 10⁻¹⁶ Ω m² along b, 22.3 at 19° from [10−1] and 31.1 at 2° from [101], with a harmonic mean of 22.4.", "The remaining notes are on the crystal's structure and ground state.", "The crystal's relaxation began in space group P-3m1 with 12 atoms in the primitive cell, and didn't keep that symmetry.", "Against the structure on which the magnetic orders were first compared, the lowest one's relaxation strains the crystal by up to 11.6% and shifts atoms by up to 0.06 Å."]}, "run_times": {"this_property": ["r²SCAN single point with band energies, 31 runs (24 atoms, 252 k-points, spin-polarised): from 80 s (bands at 64 k-points) to 5.8 min (bands at 238 k-points) on 16 vCPUs, summing to 1.7 h.", "BoltzTraP2, band interpolation and Boltzmann transport, 4 runs (24 atoms): from 4 s (16 bands, 64 irreducible k-points) to 11 s (18 bands, 1,176 irreducible k-points) on 4 vCPUs (AMD EPYC), summing to 26 s.", "BoltzTraP2, band interpolation and Boltzmann transport (24 atoms, 18 bands, 3,328 irreducible k-points): 31 s on 32 vCPUs (AMD EPYC).", "Together these used 27 vCPU-hours."]}}